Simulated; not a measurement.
{"reaction": "Cu(hfac) + HCl → CuH(hfac)Cl", "what": "Oxidative addition in the gas: the metal inserts into the Cl–H bond of HCl.", "abbreviations": {"hfac": "hexafluoroacetylacetonate, C5HO2F6"}, "about": "One reaction of two uncharged molecules in the gas. The first is a precursor for atomic layer or chemical vapour deposition, a fragment of one or the product of its earlier exchanges, and the other a co-reactant, etchant, by-product or radical that it may meet. Such reactions run where doses overlap, and are only analogues of those on a surface. The reaction was listed by rule, so the same pair may react faster in another way, and its molecules may never have been made. Each is taken as a monomer, though some, such as BH3 and many of Al's, dimerise. Formulas show which atoms are joined, and no multiple bonds.", "method": {"program": "PySCF 2.15.1, in Gaussian basis sets with density fitting. Elements beyond Kr have scalar-relativistic core potentials, and lighter ones no relativity.", "search": "The learned potential OrbMol-v2 searched each molecule's shapes, conformers and spins. It sought the path from random guesses with the bonds half made, and by drawing the free molecules together, and followed each saddle down on both sides. Isomers of one complex are taken to interconvert freely.", "structures": "The lowest few forms of each molecule and the lowest path's saddles were relaxed in ωB97X-D3(BJ), in def2-TZVP with def2-SVP on C and H. So were that path's intermediates, and the reactants' complex and the deepest one where the potential binds them by over 34 kJ/mol, in one whole spin. That functional also gave the harmonic vibrations (by finite differences), the dipoles, the Mayer bond orders and the Hirshfeld charges, whose free atoms are spherical, spin-restricted Hartree–Fock ones.", "energies": "Single points on those structures in def2-TZVPD, with no counterpoise correction. ωB97M-V is the main method, and each molecule has the spin that is lowest in it. Open shells are unrestricted, and so is a singlet saddle, pair's complex or molecule with a partly filled d shell, where ωB97X-D3(BJ) finds that lower. Those states were tested for stability only in that functional, from which the others start. The d⁰ molecules of Cr, Ru and Os were tested too, unless a doubt says otherwise, but are taken as open shells only where all four functionals prefer that by 8 kJ/mol or more, since exact exchange favours it. Other singlet molecules are restricted and untested. r²SCAN has no exact exchange, and usually puts barriers too low. Spin–orbit coupling is left out, but for the levels of free O, OH and halogen atoms, which are from separate first-order PBE0 runs in our DFT code.", "thermal_terms": "Ideal gases at 1 bar, of rigid rotors with unscaled harmonic vibrations, each in one conformer. The entropy of modes under about 100 cm⁻¹ is damped by Grimme's formula. All the methods share these terms."}, "known_errors": ["Against measurements on small molecules, ωB97M-V missed three of our five marks. Its reaction enthalpies are off by 7 kJ/mol on average (8%) in 27 cases with no transition metal, which passed, and by 20 (24%) in 14 with one, which missed. Its 16 rates of abstraction are off threefold on average, which passed. Its 12 other rates are off twentyfold, and their changes between like cases by 106%, which missed. The worst are its only two of transition metals: Ti(NMe2)4 with NH3 is ten million times too slow, for no known reason, and Fe(CO)4 with H2, which changes spin, 20,000 times too fast. Its 20 activation energies are off by 7 kJ/mol (42%), which missed. In that order CCSD(T), which lacks that Ti case, is off by 6%, 16%, elevenfold, eightfold and 21%. Four more cases have no calculated rate. Nearly all the rates are of silanes and germanes, and none is of Mo, W, Ru, Rh or Ir, nor of an exchange between centres, a silylation, an addition to an oxo or a transfer of O.", "In 47 random cases with a rate, most of them small, a separate search from other random starts gave one over ten times higher in 1 (2%), by 300,000 times, and over ten times lower in 2.", "DFT refines only the potential's lowest saddle for a stage, unless that fails. "], "caution": "Some of these results are doubtful; see the notes after them.", "molecules": {"Cu(hfac)": {"spin": "singlet", "charges_e": ["Cu +0.47"], "dipole_D": 3.05, "symmetry_number": 2}, "HCl": {"spin": "singlet", "reacting_bonds": ["Cl–H 1.28 Å, order 0.99"], "charges_e": ["Cl -0.13"], "dipole_D": 1.26, "symmetry_number": 1}, "CuH(hfac)Cl": {"spin": "triplet", "reacting_bonds": ["Cu–Cl 2.10 Å, order 1.10", "Cu–H 1.91 Å, order 0.29"], "charges_e": ["Cu +0.59"], "dipole_D": 2.85, "symmetry_number": 1}}, "the_parted_bond_in_the_product": "Cl–H 2.84 Å, order 0.05", "reaction_enthalpy_at_298_K_kJ_mol": {"ωB97M-V": 172.5, "PW6B95-D3(BJ)": 151.7, "PBE0-D3(BJ)": 135.5, "r²SCAN-D4": 78.2, "range": "94.3 kJ/mol, 70% of their mean size", "signs": "agree"}, "of_which_zero_point_kJ_mol": -7.0, "reaction_entropy_at_298_K_J_mol_K": -117.3, "ωB97M-V_reaction_free_energy_at_1_bar_kJ_mol": {"100 °C": 216.7, "200 °C": 228.9, "300 °C": 240.9, "400 °C": 252.7}, "paths": [{"whole_spin": "singlet", "tries": 264, "path": "None was found, which doesn't show that the reaction is slow.", "lowest_complexes_found": [{"what": "the reactants' complex", "enthalpy_over_the_free_reactants_at_298_K_kJ_mol": {"ωB97M-V": -58.4, "PW6B95-D3(BJ)": -58.9, "PBE0-D3(BJ)": -62.4, "r²SCAN-D4": -75.2, "range": "16.8 kJ/mol, 26% of their mean size", "signs": "agree"}, "entropy_at_298_K_J_mol_K": -123.5, "parting": ["Cl–H 1.29 Å, order 0.94"], "forming": ["Cu–Cl 2.27 Å, order 0.46", "Cu–H 2.61 Å, order 0.00"], "charge_on_the_first_reactants_atoms_e": -0.18}]}, {"whole_spin": "triplet", "tries": 176, "path": "The lowest found, which DFT didn't confirm whole, so it has no rate. A lower one may exist.", "stages": [{"no_saddle_in_DFT": "The potential has one between the reactants' complex and the product. DFT converged one from it, but its descents didn't reach those minima.", "electronic_energy_of_the_potentials_saddle_over_the_free_reactants_kJ_mol": {"ωB97M-V": 277.2, "PW6B95-D3(BJ)": 249.7, "PBE0-D3(BJ)": 230.6, "r²SCAN-D4": 163.4, "range": "113.8 kJ/mol, 49% of their mean size", "signs": "agree"}}]}], "doubts": ["Some of these results are doubtful; see the notes after them."], "notes_on_the_results": {"caution": ["No singlet minimum was found for CuH(hfac)Cl. In ωB97X-D3(BJ) every such start rearranged, the best to a form at least 242 kJ/mol lower, in which a new Cl–H bond has formed and a ligand has left the Cu. So the values below are for a high-lying triplet, and not for what the pair would really form."], "doubts": ["In ωB97X-D3(BJ) CuH(hfac)Cl has a singlet form at least 242 kJ/mol lower, in which a new Cl–H bond has formed and a ligand has left the Cu, so it may not last."]}, "run_times": ["search over shapes, conformers and spins, with the learned potential OrbMol-v2, 3 runs (2 to 17 atoms): 10 to 105 s each on 4 vCPUs (AMD EPYC).", "ωB97X-D3(BJ) relaxations and vibrations, and single points in four functionals, in PySCF, 2 runs (15 to 17 atoms): 1,725 to 5,068 s each on 16 vCPUs (AMD EPYC).", "ωB97X-D3(BJ) relaxations and vibrations, and single points in four functionals, in PySCF (2 atoms): 8 s on 4 vCPUs (AMD EPYC).", "search for a reaction's path, with the learned potential OrbMol-v2, 4 runs (17 atoms): 452 to 1,013 s each on 16 vCPUs (AMD EPYC).", "ωB97X-D3(BJ) relaxation of a complex, its vibrations, and single points in four functionals, in PySCF (17 atoms): 2,610 s on 16 vCPUs (AMD EPYC).", "ωB97X-D3(BJ) saddle search and vibrations, and single points in four functionals, in PySCF (17 atoms): 54,978 s on 16 vCPUs (Intel Xeon)."]}